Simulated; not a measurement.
{"material": "P2₁3 CoSi(110) on I4/mmm Ba₂ZnN₂(110)", "family": "metals on semiconductors and insulators", "design": {"substrate": "Ba2ZnN2", "film": "CoSi", "fit": 1}, "method": "One abrupt interface between two stoichiometric slabs in vacuum, at 0 K, with the film strained to the substrate. Indices are on the axes of each space group's standard setting. Each crystal was relaxed beforehand in r²SCAN+rVV10 in VASP. The learned potential PET-MAD ranked its faces and endings, and with D3 chose the arrangement, and but for magnetic metals and some other magnets set the film's thinning and inner displacements and each slab's far face, which DFT holds as they are. r²SCAN+rVV10 in our DFT code (PAW, 480 eV, dipole correction) relaxed up to 6 Å on each side of the interface, and the same atoms of each slab alone, for up to three pairs of endings. The values are those of the pair with the highest work of separation less the cost of its two cuts, which is the potential's less what the bare slabs gain in DFT. Band edges are those of the unstrained bulk crystals in HSE06, plus any spin–orbit shift from r²SCAN in VASP, lined up by the atoms' potentials in each slab's middle, and followed to the interface along any field there.", "check_against_measurements": {"summary": "The barriers were compared with published measurements on 249 pairs, whatever face was measured and with a pair's two barriers related by its measured gap, and were 0.45 eV off for electrons and 0.53 for holes (root mean square), with the largest misses on wide gaps. Their differences between two substrates under one metal beat predicting none, though for electrons only narrowly without the gaps of over 5 eV, but those between two metals on one substrate didn't: they were 0.44 eV off against 0.38, though 70% of those measured at 0.2 eV or more had the right sign. The works were compared with those of 62 pairs, mostly from liquid drops on ceramics or glass and then raised by 28% (the median by which the solid metals' calculated surface energies exceed their liquids' measured surface tensions), and were 0.76 J/m² too high on average, most of all on nitrides, SiC and diamond, and their differences were worse than predicting none (1.04 against 0.54 J/m²). The dipole is unchecked. Where two metals' barriers were calculated to differ by 0.65 eV or more, the measured difference was typically a third of that, so a ranking of metals is the calculation's, and may not hold in real contacts. The 25 electron barriers that were calculated at 0.6 eV or less, with 1.5 eV or more for holes, were 0.5 eV too low on average. About a fifth of the library was added after this comparison: most of its magnets, ordered alloys and semimetals, every crystal of over 24 atoms, and those with Pr, Nd or a noble gas. Eleven electron barriers with those metals, seven of them Cr's, were then 0.77 eV off, or 0.43 without Cr on BN, which was 2.2 eV too low. Three more were stopped unfinished.", "properties": {"electron barrier": {"bar": "missed, with an error in a change of substrate of 0.63 eV, against a bar of 0.40 and 1.31 for predicting no change", "least_change_taken_as_resolved": "0.65 eV"}, "hole barrier": {"bar": "missed, with an error in a change of substrate of 0.80 eV, against a bar of 0.40 and 1.71 for predicting no change", "least_change_taken_as_resolved": "0.8 eV"}}, "failed": {"a barrier's change between two metals on one substrate": "an error of 0.44 eV, against a bar of 0.40 and 0.38 for predicting no change", "work of separation": "an error in a change of 1.04 J/m², against a bar of 0.45 and 0.54 for predicting no change"}}, "known_limit": "Against measurements of liquid metals on crystals with a gap, this method's works of separation did worse than predicting no change. They are those of ideal, clean faces, and can be many times the measured ones, above all on diamond, SiC and nitrides. Our DFT code often warns that a k-mesh, which is shifted off Γ, lacks the crystal's symmetry. For 107 bulk crystals with that warning, the HSE06 gaps were within 0.1 eV of VASP's. Its effect on the slabs is untested.", "warnings": ["Nothing tests how far the two crystals would react in time, or whether this interface could be grown. Other faces, endings or oxygen contents can give very different values."], "caution": "Some of these results are doubtful; see the notes after them.", "substrate": {"formula": "Ba2ZnN2", "space_group": "I4/mmm", "lattice_lengths_A": [4.146, 4.146, 12.914], "face": "(110)", "cells_in_the_ending": 1, "outer_planes_before_relaxing": "Ba₂ZnN₂, Ba₂ZnN₂ at 2.9 Å", "on_the_relaxed_bare_face": "each element's outermost atom lies at a depth of 0.0 Å for Ba, 0.0 Å for Zn and 0.1 Å for N", "hse06_gap_eV": 1.18, "r2scan_rvv10_gap_without_spin_orbit_coupling_eV": 0.67, "spin_orbit_coupling_included": true, "bare_ionisation_energy_eV": 3.31, "bare_electron_affinity_eV": 2.12}, "film": {"formula": "CoSi", "space_group": "P2_13", "lattice_lengths_A": [4.376, 4.376, 4.376], "face": "(110)", "cells_in_the_ending": 1, "outer_planes_before_relaxing": "Si, CoSi at 0.6 Å, Co₂ at 1.4 Å, CoSi at 2.1 Å", "on_the_relaxed_bare_face": "each element's outermost atom lies at a depth of 0.0 Å for Si and 0.6 Å for Co", "note": "The lattice lengths are the unstrained crystal's, and the bare levels the strained film's.", "bare_work_function_eV": 5.16}, "fit": "4 cells of CoSi(110) on 3 of Ba₂ZnN₂(110), with [1-1-2] along [3-3-1], in 113.6 Å² and 248 atoms; the film is strained by +4.3% and +0.5% in the plane and −1.4% along its normal", "values": {"electron_barrier_eV": -0.05, "hole_barrier_eV": 1.23, "work_of_separation_J_per_m2": 1.69, "shortest_distance_across_A": 1.69, "interface_dipole_eV": 3.09}, "standard_errors": {"electron_barrier_eV": 0.2, "hole_barrier_eV": 0.2, "interface_dipole_eV": 0.2}, "definitions": {"electron_barrier_eV": "The substrate's conduction edge less the Fermi level.", "hole_barrier_eV": "The Fermi level less the substrate's valence edge.", "work_of_separation_J_per_m2": "The energy to part the interface into two relaxed slabs, with the film still strained.", "shortest_distance_across_A": "The shortest distance between an atom of the substrate and one of the film.", "interface_dipole_eV": "How far joining raises the film's levels against the substrate's, from where a common vacuum level puts them.", "standard_errors": "Rough allowances for tied endings, a field in a slab, charge in r²SCAN's bands or a semimetal's gap on the k-mesh. They aren't statistical, and leave out the method's own error."}, "search": ["the learned potential PET-MAD, with D3's dispersion, relaxed 32 placings, and has a work of separation of 1.82 J/m² for this one", "Ba₂ZnN₂ ends, before relaxing and in one cell of its face, in Ba₂ZnN₂, Ba₂ZnN₂ at 2.9 Å", "CoSi ends, before relaxing and in one cell of its face, in Si, CoSi at 0.6 Å, Co₂ at 1.4 Å, CoSi at 2.1 Å", "CoSi is chiral, and the search may have laid it in either hand"], "other_endings": [], "bonding": "shortest distance across 1.69 Å (Si–N, the film's atom first); contacts within 1.17 times their covalent radii and 0.7 Å of both atoms' shortest: Si–N 3.5 per nm² at 1.69–1.82 Å, Co–N 1.8 per nm² at 2.15–2.28 Å, Co–Zn 2.6 per nm² at 2.38–2.63 Å, Si–Zn 0.9 per nm² at 2.62 Å, Co–Ba 6.2 per nm² at 3.09–3.67 Å, Si–Ba 3.5 per nm² at 3.11–3.35 Å", "structure": {"cell_A": [[-8.795, -6.457, 0.0], [8.795, -6.457, 0.0], [0.0, 0.0, 48.0]], "symbols": "Ba Ba Zn N N Ba Ba Zn N N Ba Ba Zn N N Ba Ba Zn N N Ba Ba Zn N N Ba Ba Zn N N Ba Ba Zn N N Ba Ba Zn N N Ba Ba Zn N N Ba Ba Zn N N Ba Ba Zn N N Ba Ba Zn N N Ba Ba Zn N N Ba Ba Zn N N Ba Ba Zn N N Ba Ba Zn N N Ba Ba Zn N N Ba Ba Zn N N Ba Ba Zn N N Ba Ba Zn N N Ba Ba Zn N N Ba Ba Zn N N Ba Ba Zn N N Ba Ba Zn N N Si Co Si Co Co Co Si Si Si Co Si Co Co Co Si Si Si Co Si Co Co Co Si Si Si Co Si Co Co Co Si Si Si Co Si Co Co Co Si Si Si Co Si Co Co Co Si Si Si Co Si Co Co Co Si Si Si Co Si Co Co Co Si Si Si Co Si Co Co Co Si Si Si Co Si Co Co Co Si Si Si Co Si Co Co Co Si Si Si Co Si Co Co Co Si Si Si Co Si Co Co Co Si Si Si Co Si Co Co Co Si Si Si Co Si Co Co Co Si Si Si Co Si Co Co Co Si Si", "substrate_atoms": 120, "positions_from_the_learned_potential_A": [[0.0, -2.09, 6.86], [-2.93, -4.36, 6.86], [-0.01, -6.46, 6.89], [-0.0, -4.65, 7.0], [5.84, -8.28, 7.01], [5.86, -8.46, 9.78], [-0.0, -4.45, 9.77], [-2.94, -6.46, 9.69], [-2.94, -4.64, 9.68], [-0.01, -1.82, 9.68], [0.0, -2.01, 12.69], [-2.93, -4.45, 12.69], [0.0, -6.46, 12.69], [0.0, -4.63, 12.69], [5.86, -8.28, 12.69], [5.86, -8.46, 15.62], [-0.0, -4.45, 15.62], [-2.93, -6.46, 15.62], [-2.93, -4.63, 15.62], [0.0, -1.82, 15.62], [0.0, -2.01, 18.56], [-2.93, -4.45, 18.56], [0.0, -6.46, 18.56], [0.0, -4.63, 18.56], [5.86, -8.28, 18.56], [5.86, -8.46, 21.49], [-0.0, -4.45, 21.49], [-2.93, -6.46, 21.49], [-2.93, -4.63, 21.49], [0.0, -1.82, 21.49], [0.05, -2.0, 24.29], [-2.93, -4.41, 24.34], [-0.06, -6.7, 24.63], [0.03, -4.87, 24.47], [5.97, -8.34, 24.3], [6.38, -7.86, 27.17], [-0.09, -4.62, 27.13], [-3.29, -5.99, 27.45], [-2.74, -4.2, 27.58], [0.09, -0.54, 26.37], [-2.93, -8.55, 6.86], [2.93, -4.36, 6.86], [5.85, -6.46, 6.89], [5.86, -4.65, 7.0], [-5.89, -8.28, 7.01], [-5.87, -8.46, 9.78], [5.86, -4.45, 9.77], [2.93, -6.46, 9.69], [2.93, -4.64, 9.68], [-2.94, -8.28, 9.68], [-2.93, -8.46, 12.69], [2.93, -4.45, 12.69], [5.86, -6.46, 12.69], [5.86, -4.63, 12.69], [-5.86, -8.28, 12.69], [-5.86, -8.46, 15.62], [5.86, -4.45, 15.62], [2.93, -6.46, 15.62], [2.93, -4.63, 15.62], [-2.93, -8.28, 15.62], [-2.93, -8.46, 18.56], [2.93, -4.45, 18.56], [5.86, -6.46, 18.56], [5.86, -4.63, 18.56], [-5.86, -8.28, 18.56], [-5.86, -8.46, 21.49], [5.86, -4.45, 21.49], [2.93, -6.46, 21.49], [2.93, -4.63, 21.49], [-2.93, -8.28, 21.49], [-2.97, -8.51, 24.29], [2.81, -4.53, 24.17], [5.82, -6.5, 24.28], [5.75, -4.67, 24.3], [-5.77, -8.34, 24.53], [-6.32, -7.94, 27.44], [4.79, -4.5, 26.87], [2.89, -6.62, 28.22], [2.57, -4.54, 28.28], [-3.51, -7.76, 27.84], [2.93, -8.55, 6.86], [0.0, -10.82, 6.86], [-5.87, -6.46, 6.89], [-5.87, -4.65, 7.0], [-0.02, -8.28, 7.01], [-0.0, -8.46, 9.78], [-5.86, -4.45, 9.77], [8.79, -6.46, 9.69], [-0.01, -11.09, 9.68], [2.92, -8.28, 9.68], [2.93, -8.46, 12.69], [-0.0, -10.91, 12.69], [-5.86, -6.46, 12.69], [-5.86, -4.63, 12.69], [-0.0, -8.28, 12.69], [0.0, -8.46, 15.62], [-5.86, -4.45, 15.62], [0.0, 0.0, 15.62], [0.0, -11.09, 15.62], [2.93, -8.28, 15.62], [2.93, -8.46, 18.56], [-0.0, -10.91, 18.56], [-5.86, -6.46, 18.56], [-5.86, -4.63, 18.56], [-0.0, -8.28, 18.56], [0.0, -8.46, 21.49], [-5.86, -4.45, 21.49], [0.0, 0.0, 21.49], [-0.0, -11.09, 21.49], [2.93, -8.28, 21.49], [2.94, -8.4, 24.37], [0.01, -11.1, 24.55], [-5.77, -6.47, 24.57], [-5.75, -4.63, 24.57], [-0.15, -8.5, 24.89], [-0.87, -8.71, 27.78], [3.4, -9.72, 27.41], [-0.1, -12.33, 27.83], [-1.7, -11.19, 28.31], [3.75, -7.12, 26.59], [-0.56, -2.72, 41.14], [-2.73, -8.6, 40.58], [-1.48, -6.66, 40.56], [0.69, -6.14, 39.95], [-1.46, -4.43, 39.79], [-0.54, -8.38, 39.03], [0.78, -3.9, 39.31], [-2.81, -7.68, 38.54], [-0.61, -6.04, 38.17], [-2.74, -5.36, 37.6], [-1.43, -3.45, 37.62], [0.71, -2.83, 36.95], [-1.48, -7.69, 36.7], [-0.54, -5.14, 36.07], [0.76, -7.08, 36.1], [-2.81, -4.43, 35.53], [-0.61, -2.85, 35.13], [-2.74, -8.59, 34.58], [-1.44, -6.66, 34.55], [0.72, -6.05, 33.94], [-1.49, -4.46, 33.69], [-0.52, -8.38, 33.06], [0.76, -3.83, 33.06], [-2.83, -7.67, 32.44], [-0.63, -6.08, 32.11], [-2.73, -5.32, 31.5], [-1.44, -3.37, 31.35], [0.71, -2.79, 30.89], [-1.5, -7.62, 30.71], [-0.52, -5.11, 30.11], [0.77, -7.03, 30.04], [-2.83, -4.35, 29.36], [3.84, -9.18, 41.14], [1.67, -2.15, 40.58], [-5.87, -6.66, 40.56], [-3.71, -6.14, 39.95], [-5.85, -4.43, 39.79], [-4.94, -8.38, 39.03], [-3.62, -3.9, 39.31], [1.59, -1.22, 38.54], [-5.01, -6.04, 38.17], [-7.14, -5.36, 37.6], [2.97, -9.91, 37.62], [-3.68, -2.83, 36.95], [-5.88, -7.69, 36.7], [-4.94, -5.14, 36.07], [-3.63, -7.08, 36.1], [1.59, -10.89, 35.53], [3.79, -9.3, 35.13], [1.66, -2.14, 34.59], [-5.82, -6.66, 34.55], [-3.67, -6.04, 33.92], [-5.88, -4.47, 33.7], [-4.93, -8.37, 33.06], [-3.63, -3.84, 33.0], [1.59, -1.22, 32.51], [-4.97, -6.08, 32.07], [-7.15, -5.38, 31.62], [2.98, -9.87, 31.32], [-3.69, -2.84, 30.82], [-5.91, -7.62, 30.71], [-4.91, -5.26, 30.03], [-3.7, -7.43, 29.59], [1.64, -11.1, 29.52], [-4.95, -9.18, 41.14], [1.67, -8.6, 40.58], [2.92, -6.66, 40.56], [5.09, -6.14, 39.95], [2.94, -4.43, 39.79], [3.85, -8.38, 39.03], [5.17, -3.9, 39.31], [1.59, -7.68, 38.54], [3.79, -6.04, 38.17], [1.66, -5.36, 37.6], [2.97, -3.45, 37.62], [-3.68, -9.29, 36.95], [2.92, -7.69, 36.7], [3.86, -5.14, 36.07], [5.16, -7.08, 36.1], [1.59, -4.43, 35.53], [3.79, -2.85, 35.13], [1.66, -8.6, 34.58], [2.96, -6.66, 34.56], [5.11, -6.05, 33.96], [2.92, -4.45, 33.71], [3.85, -8.4, 33.03], [5.17, -3.82, 33.07], [1.58, -7.7, 32.47], [3.78, -6.07, 32.12], [1.68, -5.36, 31.63], [2.99, -3.36, 31.45], [-3.64, -9.32, 30.88], [2.9, -7.62, 30.67], [3.89, -5.1, 30.05], [5.1, -7.07, 30.14], [1.58, -4.38, 29.64], [-0.56, -9.18, 41.14], [-2.73, -2.15, 40.58], [7.32, -6.66, 40.56], [-8.1, -6.14, 39.95], [-1.46, -10.89, 39.79], [-0.54, -1.92, 39.03], [0.78, -10.36, 39.31], [5.99, -7.68, 38.54], [8.18, -6.04, 38.17], [6.06, -5.36, 37.6], [-1.43, -9.91, 37.62], [0.71, -9.29, 36.95], [-1.48, -1.23, 36.7], [-0.54, -11.6, 36.07], [0.76, -0.62, 36.1], [5.99, -4.43, 35.53], [-0.61, -9.3, 35.13], [-2.74, -2.15, 34.58], [7.35, -6.66, 34.56], [-8.08, -6.04, 33.96], [-1.48, -10.91, 33.71], [-0.55, -1.93, 33.06], [0.78, -10.28, 33.04], [5.97, -7.7, 32.51], [8.17, -6.07, 32.14], [6.04, -5.37, 31.64], [-1.4, -9.82, 31.42], [0.76, -9.3, 30.84], [-1.54, -1.15, 30.73], [-0.51, -11.59, 30.07], [0.7, -0.64, 30.14], [6.01, -4.54, 29.62]], "relaxed_positions_A": [[0.0, -2.09, 6.86], [-2.93, -4.36, 6.86], [-0.01, -6.46, 6.89], [-0.0, -4.65, 7.0], [5.84, -8.28, 7.01], [5.86, -8.46, 9.78], [-0.0, -4.45, 9.77], [-2.94, -6.46, 9.69], [-2.94, -4.64, 9.68], [-0.01, -1.82, 9.68], [0.0, -2.01, 12.69], [-2.93, -4.45, 12.69], [0.0, -6.46, 12.69], [0.0, -4.63, 12.69], [5.86, -8.28, 12.69], [5.86, -8.46, 15.62], [0.0, -4.45, 15.62], [-2.93, -6.46, 15.62], [-2.93, -4.63, 15.62], [0.0, -1.82, 15.62], [0.0, -2.01, 18.56], [-2.93, -4.45, 18.56], [0.0, -6.46, 18.56], [0.0, -4.63, 18.56], [5.86, -8.28, 18.56], [5.86, -8.46, 21.49], [0.0, -4.45, 21.49], [-2.93, -6.46, 21.49], [-2.93, -4.63, 21.49], [0.0, -1.82, 21.49], [0.03, -2.0, 24.3], [-2.95, -4.42, 24.37], [-0.06, -6.71, 24.56], [0.03, -4.89, 24.39], [5.97, -8.34, 24.29], [6.44, -7.79, 27.22], [-0.06, -4.69, 27.09], [-3.31, -6.01, 27.4], [-2.72, -4.23, 27.56], [0.07, -0.52, 26.38], [-2.93, -8.55, 6.86], [2.93, -4.36, 6.86], [5.85, -6.46, 6.89], [5.86, -4.65, 7.0], [-5.89, -8.28, 7.01], [-5.87, -8.46, 9.78], [5.86, -4.45, 9.77], [2.93, -6.46, 9.69], [2.93, -4.64, 9.68], [-2.94, -8.28, 9.68], [-2.93, -8.46, 12.69], [2.93, -4.45, 12.69], [5.86, -6.46, 12.69], [5.86, -4.63, 12.69], [-5.86, -8.28, 12.69], [-5.86, -8.46, 15.62], [5.86, -4.45, 15.62], [2.93, -6.46, 15.62], [2.93, -4.63, 15.62], [-2.93, -8.28, 15.62], [-2.93, -8.46, 18.56], [2.93, -4.45, 18.56], [5.86, -6.46, 18.56], [5.86, -4.63, 18.56], [-5.86, -8.28, 18.56], [-5.86, -8.46, 21.49], [5.86, -4.45, 21.49], [2.93, -6.46, 21.49], [2.93, -4.63, 21.49], [-2.93, -8.28, 21.49], [-2.97, -8.5, 24.35], [2.82, -4.56, 24.21], [5.81, -6.51, 24.31], [5.77, -4.67, 24.3], [-5.79, -8.38, 24.48], [-6.32, -7.95, 27.46], [4.8, -4.44, 26.89], [2.9, -6.59, 28.22], [2.55, -4.54, 28.3], [-3.5, -7.81, 27.77], [2.93, -8.55, 6.86], [0.0, -10.82, 6.86], [-5.87, -6.46, 6.89], [-5.87, -4.65, 7.0], [-0.02, -8.28, 7.01], [-0.0, -8.46, 9.78], [-5.86, -4.45, 9.77], [8.79, -6.46, 9.69], [-0.01, -11.09, 9.68], [2.92, -8.28, 9.68], [2.93, -8.46, 12.69], [0.0, -10.91, 12.69], [-5.86, -6.46, 12.69], [-5.86, -4.63, 12.69], [0.0, -8.28, 12.69], [0.0, -8.46, 15.62], [-5.86, -4.45, 15.62], [0.0, 0.0, 15.62], [0.0, -11.09, 15.62], [2.93, -8.28, 15.62], [2.93, -8.46, 18.56], [0.0, -10.91, 18.56], [-5.86, -6.46, 18.56], [-5.86, -4.63, 18.56], [0.0, -8.28, 18.56], [0.0, -8.46, 21.49], [-5.86, -4.45, 21.49], [0.0, 0.0, 21.49], [0.0, -11.09, 21.49], [2.93, -8.28, 21.49], [2.91, -8.39, 24.41], [0.03, -11.14, 24.56], [-5.78, -6.51, 24.52], [-5.75, -4.68, 24.47], [-0.14, -8.5, 24.8], [-0.85, -8.77, 27.79], [3.51, -9.64, 27.5], [-0.02, -12.28, 27.85], [-1.71, -11.22, 28.34], [3.72, -7.06, 26.56], [-0.55, -2.71, 41.15], [-2.72, -8.6, 40.59], [-1.47, -6.66, 40.58], [0.7, -6.13, 39.96], [-1.45, -4.43, 39.81], [-0.54, -8.37, 39.05], [0.78, -3.9, 39.32], [-2.8, -7.67, 38.56], [-0.6, -6.04, 38.18], [-2.73, -5.35, 37.61], [-1.42, -3.45, 37.63], [0.72, -2.82, 36.97], [-1.48, -7.68, 36.72], [-0.53, -5.14, 36.08], [0.77, -7.07, 36.11], [-2.8, -4.43, 35.54], [-0.6, -2.84, 35.15], [-2.73, -8.59, 34.58], [-1.43, -6.66, 34.56], [0.73, -6.04, 33.95], [-1.49, -4.46, 33.69], [-0.52, -8.37, 33.04], [0.76, -3.83, 33.07], [-2.82, -7.67, 32.46], [-0.63, -6.09, 32.13], [-2.73, -5.32, 31.54], [-1.45, -3.37, 31.37], [0.7, -2.8, 30.89], [-1.53, -7.61, 30.69], [-0.56, -5.12, 30.11], [0.73, -7.04, 30.07], [-2.75, -4.43, 29.37], [3.85, -9.17, 41.15], [1.68, -2.14, 40.59], [-5.87, -6.66, 40.58], [-3.7, -6.13, 39.96], [-5.85, -4.43, 39.81], [-4.93, -8.37, 39.05], [-3.61, -3.9, 39.32], [1.6, -1.21, 38.56], [-5.0, -6.04, 38.18], [-7.13, -5.35, 37.61], [2.97, -9.91, 37.63], [-3.68, -2.82, 36.97], [-5.87, -7.68, 36.72], [-4.93, -5.14, 36.08], [-3.63, -7.07, 36.11], [1.6, -10.88, 35.54], [3.8, -9.3, 35.15], [1.67, -2.15, 34.6], [-5.83, -6.65, 34.56], [-3.66, -6.04, 33.93], [-5.87, -4.46, 33.69], [-4.92, -8.36, 33.05], [-3.64, -3.84, 33.02], [1.6, -1.23, 32.52], [-4.97, -6.08, 32.08], [-7.15, -5.4, 31.61], [2.98, -9.88, 31.33], [-3.68, -2.87, 30.79], [-5.92, -7.61, 30.7], [-4.87, -5.29, 30.02], [-3.68, -7.46, 29.55], [1.65, -11.12, 29.5], [-4.95, -9.17, 41.15], [1.68, -8.6, 40.59], [2.93, -6.66, 40.58], [5.09, -6.13, 39.96], [2.95, -4.43, 39.81], [3.86, -8.37, 39.05], [5.18, -3.9, 39.32], [1.6, -7.67, 38.56], [3.79, -6.04, 38.18], [1.67, -5.35, 37.61], [2.97, -3.45, 37.63], [-3.68, -9.28, 36.97], [2.92, -7.68, 36.72], [3.86, -5.14, 36.08], [5.17, -7.07, 36.11], [1.6, -4.43, 35.54], [3.8, -2.84, 35.15], [1.67, -8.61, 34.58], [2.96, -6.66, 34.57], [5.12, -6.04, 33.97], [2.92, -4.46, 33.71], [3.85, -8.38, 33.01], [5.17, -3.83, 33.07], [1.59, -7.7, 32.48], [3.78, -6.08, 32.14], [1.69, -5.36, 31.63], [3.0, -3.36, 31.45], [-3.63, -9.32, 30.87], [2.87, -7.6, 30.65], [3.88, -5.15, 30.05], [5.08, -7.11, 30.17], [1.54, -4.39, 29.65], [-0.55, -9.17, 41.15], [-2.72, -2.14, 40.59], [7.33, -6.66, 40.58], [-8.1, -6.13, 39.96], [-1.45, -10.89, 39.81], [-0.54, -1.92, 39.05], [0.78, -10.35, 39.32], [5.99, -7.67, 38.56], [8.19, -6.04, 38.18], [6.06, -5.35, 37.61], [-1.42, -9.91, 37.63], [0.72, -9.28, 36.97], [-1.48, -1.23, 36.72], [-0.53, -11.6, 36.08], [0.77, -0.62, 36.11], [5.99, -4.43, 35.54], [-0.6, -9.3, 35.15], [-2.74, -2.16, 34.59], [7.35, -6.65, 34.58], [-8.06, -6.04, 33.96], [-1.47, -10.9, 33.7], [-0.55, -1.92, 33.06], [0.78, -10.29, 33.04], [5.98, -7.7, 32.53], [8.16, -6.07, 32.15], [6.03, -5.41, 31.65], [-1.4, -9.82, 31.43], [0.78, -9.31, 30.82], [-1.56, -1.15, 30.73], [-0.51, -11.61, 30.08], [0.69, -0.66, 30.16], [5.99, -4.55, 29.64]], "largest_force_eV_per_A": 0.074}, "notes_on_the_results": {"warnings": ["The Fermi level has reached r²SCAN's own conduction band, whose carriers hold it back, so the barriers are less sure. The edges are read just behind the relaxed atoms.", "A negative barrier's size isn't reliable, since the edges were corrected after the charge had settled, and the k-mesh misses the band's extremum. It means that there is little or no barrier, and that the other is about the gap.", "The joined cell has rearranged, moving an atom of N in Ba₂ZnN₂ by 2.0 Å, and another search could end elsewhere."]}, "run_times": ["structure search with the learned potential PET-MAD and D3 (248 atoms): 1,187 s on 16 vCPUs (AMD EPYC).", "r²SCAN+rVV10 potentials and edges of a bulk crystal in our DFT code (5 atoms): 5 s on 16 vCPUs (AMD EPYC).", "HSE06 band edges of a bulk crystal in our DFT code (5 atoms): 9 s on 16 vCPUs (Intel Xeon).", "r²SCAN+rVV10 relaxation of a slab in our DFT code, 3 runs (120 to 248 atoms): 197 to 1,047 s each on 16 vCPUs (AMD EPYC, Intel Xeon).", "r²SCAN+rVV10 single point of a slab in our DFT code (248 atoms): 652 s on 60 vCPUs (AMD EPYC).", "r²SCAN+rVV10 single point of a slab in our DFT code, 2 runs (120 to 128 atoms): 233 to 497 s each on 16 vCPUs (Intel Xeon)."]}